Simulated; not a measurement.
{"formula": "LaPdAg", "space_group": "Pnma", "property": "plasma frequency and Fermi velocity", "method": {"name": "r²SCAN", "program": "The DFT code and BoltzTraP2 26.3.1", "known_error": "In our tests on 28 metals, its plasma frequencies missed the measured ones by 13% in the median and were mostly too high, most of all in the magnets Fe and FeSn, at 1.7 and 2.6 times the measured."}, "notes": ["BoltzTraP2 interpolated the bands from 340 irreducible k-points. The sums over the Fermi surface are at 300 K, without spin–orbit coupling. The plasma frequency is Drude's, unscreened. All electrons are taken to have one mean free path λ, which isn't calculated. Correlations that make electrons heavier are left out."], "caution": "The crystal's structure or ground state is in some doubt; see the notes after the results.", "values": {"plasma_frequency_eV": 3.32, "rms_fermi_velocity_1e5_m_per_s": 4.53, "resistivity_times_mean_free_path_1e-16_ohm_m2": 21.7, "lowest_plasma_frequency_eV": 2.9, "highest_plasma_frequency_eV": 3.65, "resistivity_times_mean_free_path_along_best_axis_1e-16_ohm_m2": 17.8, "resistivity_times_mean_free_path_along_worst_axis_1e-16_ohm_m2": 29.0}, "structure": {"cell": {"a": 7.402, "b": 4.199, "c": 8.76}, "sites": [["La", "4c", 0.0585, 0.25, 0.1902], ["Pd", "4c", 0.2343, 0.25, 0.8752], ["Ag", "4c", 0.1229, 0.25, 0.5603]], "relaxed_in": "r²SCAN", "starting_structure": "a guess, made by putting other elements into another crystal's structure, and relaxing or resizing it with learned potentials"}, "ground_state": {"method": "r²SCAN", "program": "dft", "energy_above_hull_meV_per_atom": 0, "magnetic_order": "none"}, "notes_on_the_results": {"notes": ["The plasma frequency is 3.65 eV along b, 3.35 along a and 2.90 along c, with a root mean square of 3.32. On their own k-mesh, these sums have 0.46 states per eV and atom at the Fermi level.", "The resistivity times λ is 17.8 × 10⁻¹⁶ Ω m² along b, 21.1 along a and 29.0 along c, with a harmonic mean of 21.7.", "The remaining notes are on the crystal's structure and ground state.", "Learned potentials relaxed some other structures of this formula and put them higher, and DFT didn't calculate them, so one may still be lower."]}, "run_times": {"this_property": ["r²SCAN single point with band energies, 5 runs (12 atoms, 168 k-points): from 13 s (bands at 60 k-points) to 31 s (bands at 320 k-points) on 16 vCPUs (AMD EPYC), summing to 1.8 min.", "BoltzTraP2, band interpolation and Boltzmann transport, 3 runs (12 atoms, 6 bands): from 3 s (60 irreducible k-points) to 3 s (340 irreducible k-points) on 4 vCPUs (Intel Xeon), summing to 9 s.", "Together these used 30 vCPU-minutes."]}}